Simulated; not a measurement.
{"material": "AlN with Sr on 16.7% of the cation sites and Sn on 16.7% of the cation sites, stress-free", "wanted": "its permittivity, stiffness and piezoelectric constants", "series": ["AlN with 8 X on cation sites and 8 Sn on cation sites, in a cell of 48 formula units, stress-free: the element X changes", "AlN with 8 Sr on cation sites and 8 X on cation sites, in a cell of 48 formula units, stress-free: the element X changes", "AlN with n Sr on cation sites and n Sn on cation sites, in a cell of 48 formula units, stress-free: the number n changes"], "method": "Plane-wave PAW DFT, at 0 K, in a neutral periodic cell of 48 formula units, Al32Sr8Sn8N48, with a smooth cutoff centred at 570 eV. Structures were searched with the learned potential PET-MAD, and relaxed on the forces of r²SCAN+rVV10. The cations are in one fixed quasi-random arrangement. The cell's a and c are relaxed, and it keeps its hexagonal shape.", "phases": {"wurtzite": {"not_found": "It had 1 of its 24 columns turn over. It ended with a mean buckling of 0.61 Å, 0 columns flat, and its atoms 0.24 Å rms sideways from their sites."}}, "run_times": ["one phase's search with PET-MAD, and its r²SCAN+rVV10 relaxations, 2 runs (96 atoms): 265 to 365 s each on 8 vCPUs (Intel Xeon)."]}